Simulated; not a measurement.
{"formula": "Sr3TaP3O", "space_group": "Pnma", "property": "lattice thermal conductivity", "of": {"temperature_K": 300}, "method": {"name": "the phonons' Boltzmann equation with three-phonon, four-phonon and isotope scattering, and wave-like tunnelling between branches, on forces from r²SCAN+rVV10", "program": "The DFT code, phono3py 4.13 and FourPhonon 1.3, with our own scripts for the force constants", "known_error": "In our test of r²SCAN near 300 K on 44 crystals that are bonded in three dimensions, it lay typically 13% above single crystals' measured values and 50% above polycrystals', and one in ten was off by a factor of 2."}, "notes": ["The crystal is taken as perfectly ordered, and any mixing of its elements on one kind of site, as in a solid solution, would usually lower the conductivity, and greatly if their masses differ widely.", "The conductivity is a mean over directions, for the perfect lattice as it is at 0 K, whether or not that survives to this temperature.", "The force constants were fitted to the forces in 46 randomly displaced supercells, with Born charges found by perturbation theory with r²SCAN.", "The strongest bonds set the cubic forces' share, which says little of a loosely held atom.", "The carriers' medians are weighted by the heat that each mode carries, and that of the free path needn't be the product of the other two. These medians follow whichever modes still carry the heat, so more scattering can raise them.", "Branches are counted from the lowest at each wavevector.", "The phonons' mesh has 225 wavevectors, and a listed mode's share of the heat is that of all its equivalent wavevectors together. The modes nearest Γ also stand for the longer waves that the mesh misses, so their shares, and those of the lowest frequencies, depend on the mesh.", "Tunnelling between branches is in the conductivity, and is left out of the shares of the heat and of the medians.", "An element's sites are numbered in the order in which the structure lists them.", "Wavevectors q are in the reciprocal axes of the conventional cell.", "The values leave out spin–orbit coupling.", "The remaining notes are on the crystal's structure and ground state.", "The gap in r²SCAN+rVV10 is typically 20 to 30% too narrow, by our tests."], "values": {"conductivity_W_per_m_K": 4.2, "conductivity_by_axis_W_per_m_K": {"a": 4.8, "b": 4.6, "c": 3.2}, "isotopically_pure_conductivity_W_per_m_K": 4.3, "conductivity_in_100_nm_grains_W_per_m_K": 2.3, "conductivity_by_axis_within_one_100_nm_grain_W_per_m_K": {"a": 2.6, "b": 2.8, "c": 1.5}, "frequency_below_which_heat_is_carried_in_100_nm_grains_cm-1": {"50%": 51, "90%": 97}, "percent_of_heat_by_the_lowest_three_branches_in_100_nm_grains": 49, "lattice_thermal_diffusivity_mm2_per_s": 3.0, "isochoric_heat_capacity_MJ_per_m3_K": 1.42, "heat_carriers": {"median_free_path_nm": 55, "median_speed_km_per_s": 2.2, "median_lifetime_ps": 20, "percent_of_heat_capacity_that_carries_half_the_heat": 0.82}, "frequency_below_which_heat_is_carried_cm-1": {"50%": 39, "90%": 77}, "percent_of_heat_by_frequency_cm-1": {"0 to 20": 26, "20 to 40": 27, "40 to 60": 25, "60 to 80": 13, "80 to 100": 3, "100 to 120": 2, "over 120": 4}, "percent_of_heat_by_branch": {"1": 30, "2": 22, "3": 13, "4": 10, "5": 6, "6": 2, "7 to 96": 17}, "modes_that_carry_the_most_heat": [{"branch": 2, "at": "q = (0, 0, 1/5)", "equivalent_wavevectors": 2, "frequency_cm-1": 12, "speed_km_per_s": 2.3, "lifetime_ps": 500, "percent_of_heat": 4.4}, {"branch": 1, "at": "q = (1/9, 0, 0)", "equivalent_wavevectors": 2, "frequency_cm-1": 14, "speed_km_per_s": 2.2, "lifetime_ps": 370, "percent_of_heat": 3.7}, {"branch": 2, "at": "q = (1/9, 0, 0)", "equivalent_wavevectors": 2, "frequency_cm-1": 14, "speed_km_per_s": 2.3, "lifetime_ps": 290, "percent_of_heat": 3.2}, {"branch": 2, "at": "q = (0, 1/5, 0)", "equivalent_wavevectors": 2, "frequency_cm-1": 14, "speed_km_per_s": 2.3, "lifetime_ps": 260, "percent_of_heat": 3.1}, {"branch": 1, "at": "q = (0, 0, 1/5)", "equivalent_wavevectors": 2, "frequency_cm-1": 10, "speed_km_per_s": 1.9, "lifetime_ps": 430, "percent_of_heat": 2.7}, {"branch": 1, "at": "q = (0, 1/5, 1/5)", "equivalent_wavevectors": 4, "frequency_cm-1": 18, "speed_km_per_s": 2.2, "lifetime_ps": 150, "percent_of_heat": 2.6}, {"branch": 4, "at": "q = (1/9, 0, 1/5)", "equivalent_wavevectors": 4, "frequency_cm-1": 34, "speed_km_per_s": 4.2, "lifetime_ps": 42, "percent_of_heat": 2.5}, {"branch": 1, "at": "q = (1/9, 0, 1/5)", "equivalent_wavevectors": 4, "frequency_cm-1": 17, "speed_km_per_s": 2.1, "lifetime_ps": 170, "percent_of_heat": 2.5}], "heat_capacity_weighted_anharmonic_linewidth_percent_of_frequency": 1.7, "cubic_forces_at_classical_thermal_displacements_percent_of_harmonic": 16, "four_phonon_percent_of_heat_carrying_phonons_scattering": 4, "tunnelling_percent_of_conductivity": 4}, "structure": {"cell": {"a": 6.275, "b": 10.483, "c": 12.683}, "sites": [["Sr", "4c", 0.2332, 0.25, 0.1312], ["Sr", "8d", 0.2499, 0.542, 0.3707], ["Ta", "4c", 0.163, 0.25, 0.5497], ["P", "4c", 0.2384, 0.25, 0.3673], ["P", "8d", 0.2393, 0.55, 0.1231], ["O", "4c", 0.3641, 0.25, 0.9455]], "relaxed_in": "r²SCAN+rVV10", "starting_structure": "a guess, made by putting other elements into another crystal's structure, and relaxing or resizing it with learned potentials"}, "ground_state": {"method": "r²SCAN+rVV10", "program": "dft", "energy_above_hull_meV_per_atom": 0, "magnetic_order": "none"}, "notes_on_the_results": {"notes": ["The conductivity would be 4% higher without four-phonon scattering, and unchanged in the relaxation-time approximation.", "Our own correction for the longest sound waves, which phono3py's mesh samples poorly, gives 15% of the conductivity.", "The grains' walls are taken to scatter every phonon. The conductivity in grains includes 0.16 W/(m K) of tunnelling, which was calculated again with the walls' scattering added to the modes' widths. The values by axis within one grain include tunnelling.", "Tunnelling isn't calculated again for the mean values without four-phonon scattering and with one isotope of each element, but is held at 0.16 W/(m K).", "By the fitted force constants, the lowest optical mode at Γ is 30 cm⁻¹, moving the atoms mostly along b, with 47% of its kinetic energy on Sr (36% on Sr2 and 11% on Sr1), 31% on Ta and 20% on P (16% on P2); and the lowest mode of the waves that double the cell, at q = (0, 0, 1/2), is 23 cm⁻¹, moving the atoms mostly along b, with 47% of its kinetic energy on Sr (32% on Sr2 and 14% on Sr1), 33% on Ta and 18% on P (12% on P2). Under 40 cm⁻¹ the fit can be off by tens of cm⁻¹, and can hide a weak instability. A mode can be low because its atoms are heavy, so these shares needn't show which atom is held most loosely.", "A separate calculation of its harmonic spectrum, by frozen waves, found no imaginary mode at its own wavevectors."]}, "run_times": {"this_property": ["Drawing of randomly displaced supercells: 2 s on 4 vCPUs (AMD EPYC).", "r²SCAN+rVV10 single point, 50 runs: from 19 s (160 atoms, 1 k-point) to 2.7 min (160 atoms, 2×2×2 k-mesh) on 16 vCPUs, summing to 34 min.", "r²SCAN DFPT permittivity and Born charges with their ground state (32 atoms, 24 k-points, further k-points of its own for the field's response): 57 s on 16 vCPUs (Intel Xeon).", "phono3py and FourPhonon, phonon Boltzmann transport with three-phonon scattering and randomly sampled four-phonon processes, after a fit of force constants to given forces (32 atoms, 225 three-phonon q-points): 4.2 min on 16 vCPUs (AMD EPYC).", "Together these used 11 vCPU-hours."]}}